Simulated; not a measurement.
{"formula": "HfNb11", "space_group": "Cmmm", "property": "Bader charges", "method": {"name": "r²SCAN, with Bader's analysis of the density", "program": "our DFT code", "known_error": "In our tests on over 100 crystals, our DFT code's and VASP's mean charges of an element differed by 0.01 e in the median, and by about 0.3 e at most, in perchlorates, where our DFT code's match a calculation with all the electrons."}, "notes": ["Sites are numbered by element in the order of the structure's list, and are given only where an element's atoms differ by 0.05 e or more.", "A Bader charge is not an oxidation state: in a salt it's usually smaller, and in an alloy it also counts how the atoms share the space.", "Our own script averages the atoms' charges, and gives any maximum of the density on a bond between two like atoms of a non-metal or metalloid to those atoms.", "Electrons between the atoms, as in an electride, count as an atom's unless the density has a maximum there.", "The values leave out spin–orbit coupling."], "values": {"mean_charges_e": {"Hf": 0.73, "Nb": -0.07}, "charges_of_unlike_sites_e": {"Nb1": -0.04, "Nb2": -0.08, "Nb3": -0.01, "Nb4": -0.16, "Nb5": -0.05}, "mean_basin_volumes_Å3": {"Hf": 16.7, "Nb": 18.5}}, "structure": {"cell": {"a": 4.709, "b": 14.047, "c": 6.654}, "sites": [["Hf", "2a", 0, 0, 0], ["Nb", "2d", 0, 0, 0.5], ["Nb", "4i", 0, 0.3354, 0], ["Nb", "4j", 0, 0.3334, 0.5], ["Nb", "4l", 0, 0.5, 0.2627], ["Nb", "8n", 0, 0.172, 0.2517]], "relaxed_in": "r²SCAN", "starting_structure": "a guess, made by putting other elements into another crystal's structure, and relaxing or resizing it with learned potentials"}, "ground_state": {"method": "r²SCAN", "program": "our DFT code", "energy_above_hull_meV_per_atom": 22, "magnetic_order": "none"}, "run_times": {"this_property": ["Our DFT code, r²SCAN single point with Bader charges (12 atoms, 432 k-points): 21 s on 16 vCPUs (AMD EPYC)."]}}